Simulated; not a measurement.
{"formula": "Ti2MnCo3", "space_group": "P-3m1", "property": "Bader charges", "method": {"name": "r²SCAN, with Bader's analysis of the density", "program": "our DFT code", "known_error": "In our tests on over 100 crystals, our DFT code's and VASP's mean charges of an element differed by 0.01 e in the median, and by about 0.3 e at most, in perchlorates, where our DFT code's match a calculation with all the electrons."}, "notes": ["Sites are numbered by element in the order of the structure's list, and are given only where an element's atoms differ by 0.05 e or more.", "A Bader charge is not an oxidation state: in a salt it's usually smaller, and in an alloy it also counts how the atoms share the space.", "Our own script averages the atoms' charges, and gives any maximum of the density on a bond between two like atoms of a non-metal or metalloid to those atoms.", "Electrons between the atoms, as in an electride, count as an atom's unless the density has a maximum there.", "The remaining notes are on the crystal's structure and ground state.", "r²SCAN can give a metal moments that are too large, or that the real one lacks, and can choose the wrong order."], "values": {"mean_charges_e": {"Ti": 1.36, "Mn": 0.3, "Co": -1.01}, "charges_of_unlike_sites_e": {"Ti1": 1.32, "Ti2": 1.39, "Ti3": 1.36, "Co1": -1.01, "Co2": -0.85, "Co3": -1.15}, "mean_basin_volumes_Å3": {"Ti": 9.6, "Mn": 12.0, "Co": 15.2}}, "structure": {"cell": {"a": 4.171, "c": 10.197}, "sites": [["Ti", "1a", 0, 0, 0], ["Ti", "1b", 0, 0, 0.5], ["Ti", "2d", "1/3", "2/3", 0.1746], ["Mn", "2d", "1/3", "2/3", 0.6658], ["Co", "2c", 0, 0, 0.2492], ["Co", "2d", "1/3", "2/3", 0.4184], ["Co", "2d", "1/3", "2/3", 0.9185]], "relaxed_in": "r²SCAN", "starting_structure": "a guess, made by putting other elements into another crystal's structure, and relaxing or resizing it with learned potentials"}, "ground_state": {"method": "r²SCAN", "program": "our DFT code", "energy_above_hull_meV_per_atom": 0, "magnetic_order": "ferrimagnetic"}, "repeats": [{"of": "Bader's analysis", "report": ["The program critic2 divided VASP's r²SCAN density of our DFT code's structure among the atoms by Bader's method.", "Bader charges, in e, as each element's mean: Ti +1.32, Mn +0.29 and Co −0.98.", "Where an element's atoms differ, their charges by site are: Ti1 +1.29, Ti2 +1.35, Ti3 +1.33, Co1 −0.98, Co2 −0.84 and Co3 −1.12."]}], "run_times": {"this_property": ["Our DFT code, r²SCAN single point with Bader charges (12 atoms, 576 k-points, spin-polarised): 41 s on 16 vCPUs (AMD EPYC)."]}}